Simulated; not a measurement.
{"formula": "Ba3CaPt2O9", "space_group": "C2/c", "property": "plasma frequency and Fermi velocity", "method": {"name": "r²SCAN", "program": "The DFT code and BoltzTraP2 26.3.1", "known_error": "In our tests on 28 metals, its plasma frequencies missed the measured ones by 13% in the median and were mostly too high, most of all in the magnets Fe and FeSn, at 1.7 and 2.6 times the measured."}, "notes": ["BoltzTraP2 interpolated the bands from 2707 irreducible k-points. The sums over the Fermi surface are at 300 K, without spin–orbit coupling. The plasma frequency is Drude's, unscreened. All electrons are taken to have one mean free path λ, which isn't calculated. Correlations that make electrons heavier are left out.", "These are the figures of the magnetic order that is given, and can change much with that order.", "The remaining notes are on the crystal's structure and ground state.", "Without a U, r²SCAN can turn an insulating oxide or halide with moments into a metal.", "r²SCAN can give a metal moments that are too large, or that the real one lacks, and can choose the wrong order."], "caution": "The crystal's structure or ground state is in some doubt; see the notes after the results.", "structure": {"cell": {"a": 5.921, "b": 10.213, "c": 14.856, "beta": 92.29}, "sites": [["Ba", "4e", 0, 0.0054, 0.25], ["Ba", "8f", 0.008, 0.332, 0.586], ["Ca", "4a", 0, 0, 0], ["Pt", "8f", 0.0169, 0.3353, 0.1591], ["O", "4e", 0, 0.4849, 0.25], ["O", "8f", 0.0303, 0.1782, 0.0864], ["O", "8f", 0.2027, 0.412, 0.4252], ["O", "8f", 0.2223, 0.2612, 0.2606], ["O", "8f", 0.2345, 0.0874, 0.9027]], "relaxed_in": "r²SCAN", "starting_structure": "a guess, made by putting other elements into another crystal's structure, and relaxing or resizing it with learned potentials"}, "values": {"plasma_frequency_eV": 0.7, "rms_fermi_velocity_1e5_m_per_s": 0.84, "resistivity_times_mean_free_path_1e-16_ohm_m2": 93.3, "lowest_plasma_frequency_eV": 0.47, "highest_plasma_frequency_eV": 1.01, "resistivity_times_mean_free_path_along_best_axis_1e-16_ohm_m2": 49.4, "resistivity_times_mean_free_path_along_worst_axis_1e-16_ohm_m2": 175, "spin_polarisation_of_current_percent": -100}, "ground_state": {"method": "r²SCAN", "program": "dft", "energy_above_hull_meV_per_atom": 3, "magnetic_order": "ferromagnetic"}, "notes_on_the_results": {"notes": ["The plasma frequency is 1.01 eV along c, 0.49 normal to the bc plane and 0.47 along b, with a root mean square of 0.70.", "The resistivity times λ is 49.4 × 10⁻¹⁶ Ω m² along c, 162 normal to the bc plane and 175 along b, with a harmonic mean of 93.3.", "The mean plasma frequency is 0.03 eV for the majority spin and 0.70 eV for the minority spin, which add in squares. In these sums the two spins have 0.00 and 0.40 states per eV and atom. With one relaxation time, the current's spin polarisation is 100%, in favour of the minority spin.", "The remaining notes are on the crystal's structure and ground state.", "The moments vanish in a run with spin–orbit coupling, so the magnetic order that is given may exist only without it."]}, "run_times": {"this_property": ["r²SCAN single point with band energies, 17 runs (30 atoms, 240 k-points, spin-polarised): from 96 s (bands at 57 k-points) to 4.0 min (bands at 387 k-points) on 16 vCPUs (AMD EPYC), summing to 51 min.", "BoltzTraP2, band interpolation and Boltzmann transport, 5 runs (30 atoms, 17 bands): from 3 s (57 irreducible k-points) to 46 s (2,707 irreducible k-points) on 4 vCPUs (AMD EPYC), summing to 64 s.", "Together these used 14 vCPU-hours."]}}